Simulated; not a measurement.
{"series": "Diffusion of Cu along grain boundaries of Au (fcc)", "what_changes": "the boundary", "about": "These values are gathered from the members' own records, and the series may have further members that aren't given here. A pair of members is compared in the methods that have both. The methods disagree on it if two put it in opposite orders, each by more than any stated margin, and it's otherwise too close to tell if one is within that margin. Signs are counted likewise. A percentage is null where the mean size is within the margin. Agreement between methods doesn't show that they're right.", "quantities": [{"quantity": "activation energy in the easiest direction, in eV", "methods_and_checks": ["r²SCAN forms and saddles in the DFT code, from a learned potential's search, with the other methods as single points on those structures, scaled to their own lattices. They're at 0 K, with one defect in a small periodic cell. Each activation energy counts from the lowest state in its own cell, so a boundary that binds the mover can have a higher one than the crystal and still carry more. H, B, C, N and O were made to travel only as interstitials. This sort missed its lab check, of activation energies in metals. Differences between guests in one metal were off by 0.41 eV, or 148% of their measured size. Differences between metals' self-diffusion were off by 0.50 eV, or 54% of their measured size. Most guests' measurements are of the triple product, which includes segregation, and were compared with the route's top over the guest in the perfect crystal. The median of three of our higher-energy boundaries stood for a polycrystal. Each was taken in its easiest direction, though a real polycrystal needs the harder ones too."], "members": [{"member": "Σ9 (221)[1-10] symmetric tilt boundary", "r²SCAN": 0.62, "PBEsol": 0.73, "RPBE": 0.64}, {"member": "Σ7 (321)[-111] symmetric tilt boundary", "r²SCAN": 0.77, "PBEsol": 0.9, "RPBE": 0.59}, {"member": "Σ5 (310)[001] symmetric tilt boundary", "note": "For Cu as an interstitial, or on a site beside an interstitial Au atom, at the boundary: in this narrow cell it can travel through its periodic image, by a closed row of displaced atoms or by leaving a part of itself behind, which is no lone defect's route. Such forms, and the hops whose proposed paths do so, were set aside. ", "r²SCAN": 0.66, "PBEsol": 0.81, "RPBE": 0.61}], "agreement": {"margin": 0.05, "all methods": {"on_each_member's_sign": {"agree": 3, "disagree": 0}, "on_each_pair's_order": {"agree": 0, "disagree": 0, "too_close_to_tell": 3}}, "PBEsol against r²SCAN": {"on_each_member's_sign": {"agree": 3, "disagree": 0}, "on_each_pair's_order": {"agree": 2, "disagree": 0, "too_close_to_tell": 1}, "mean_difference": 0.13, "mean_absolute_difference_as_percent_of_the_mean_size": 19.0, "mean_absolute_difference_in_changes_between_members_as_percent_of_their_mean_size": 26.7}, "RPBE against r²SCAN": {"on_each_member's_sign": {"agree": 3, "disagree": 0}, "on_each_pair's_order": {"agree": 0, "disagree": 0, "too_close_to_tell": 3}, "mean_difference": -0.07, "mean_absolute_difference_as_percent_of_the_mean_size": 12.2, "mean_absolute_difference_in_changes_between_members_as_percent_of_their_mean_size": 133.3}}}, {"quantity": "segregation energy of the lowest state, in eV (negative where it's bound)", "methods_and_checks": ["r²SCAN forms and saddles in the DFT code, from a learned potential's search, with the other methods as single points on those structures, scaled to their own lattices. They're at 0 K, with one defect in a small periodic cell. Each activation energy counts from the lowest state in its own cell, so a boundary that binds the mover can have a higher one than the crystal and still carry more. H, B, C, N and O were made to travel only as interstitials. This sort missed its lab check, of activation energies in metals. Differences between guests in one metal were off by 0.41 eV, or 148% of their measured size. Differences between metals' self-diffusion were off by 0.50 eV, or 54% of their measured size. Most guests' measurements are of the triple product, which includes segregation, and were compared with the route's top over the guest in the perfect crystal. The median of three of our higher-energy boundaries stood for a polycrystal. Each was taken in its easiest direction, though a real polycrystal needs the harder ones too."], "members": [{"member": "Σ9 (221)[1-10] symmetric tilt boundary", "r²SCAN": -0.01, "PBEsol": -0.01, "RPBE": -0.02}, {"member": "Σ7 (321)[-111] symmetric tilt boundary", "r²SCAN": -0.1, "PBEsol": -0.14, "RPBE": -0.06}, {"member": "Σ5 (310)[001] symmetric tilt boundary", "note": "For Cu as an interstitial, or on a site beside an interstitial Au atom, at the boundary: in this narrow cell it can travel through its periodic image, by a closed row of displaced atoms or by leaving a part of itself behind, which is no lone defect's route. Such forms, and the hops whose proposed paths do so, were set aside. ", "r²SCAN": -0.23, "PBEsol": -0.26, "RPBE": -0.18}], "agreement": {"margin": 0.05, "all methods": {"on_each_member's_sign": {"agree": 2, "disagree": 0, "too_close_to_tell": 1}, "on_each_pair's_order": {"agree": 2, "disagree": 0, "too_close_to_tell": 1}}, "PBEsol against r²SCAN": {"on_each_member's_sign": {"agree": 2, "disagree": 0, "too_close_to_tell": 1}, "on_each_pair's_order": {"agree": 3, "disagree": 0}, "mean_difference": -0.0233, "mean_absolute_difference_as_percent_of_the_mean_size": 20.6, "mean_absolute_difference_in_changes_between_members_as_percent_of_their_mean_size": 18.2}, "RPBE against r²SCAN": {"on_each_member's_sign": {"agree": 2, "disagree": 0, "too_close_to_tell": 1}, "on_each_pair's_order": {"agree": 2, "disagree": 0, "too_close_to_tell": 1}, "mean_difference": 0.0267, "mean_absolute_difference_as_percent_of_the_mean_size": 29.4, "mean_absolute_difference_in_changes_between_members_as_percent_of_their_mean_size": 27.3}}}, {"quantity": "activation energy in the easiest direction less the perfect crystal's, in eV", "methods_and_checks": ["r²SCAN forms and saddles in the DFT code, from a learned potential's search, with the other methods as single points on those structures, scaled to their own lattices. They're at 0 K, with one defect in a small periodic cell. Each activation energy counts from the lowest state in its own cell, so a boundary that binds the mover can have a higher one than the crystal and still carry more. H, B, C, N and O were made to travel only as interstitials. This sort missed its lab check, of activation energies in metals. Differences between guests in one metal were off by 0.41 eV, or 148% of their measured size. Differences between metals' self-diffusion were off by 0.50 eV, or 54% of their measured size. Most guests' measurements are of the triple product, which includes segregation, and were compared with the route's top over the guest in the perfect crystal. The median of three of our higher-energy boundaries stood for a polycrystal. Each was taken in its easiest direction, though a real polycrystal needs the harder ones too."], "members": [{"member": "Σ9 (221)[1-10] symmetric tilt boundary", "r²SCAN": -0.32, "PBEsol": -0.52, "RPBE": -0.14}, {"member": "Σ7 (321)[-111] symmetric tilt boundary", "r²SCAN": -0.17, "PBEsol": -0.35, "RPBE": -0.19}, {"member": "Σ5 (310)[001] symmetric tilt boundary", "note": "For Cu as an interstitial, or on a site beside an interstitial Au atom, at the boundary: in this narrow cell it can travel through its periodic image, by a closed row of displaced atoms or by leaving a part of itself behind, which is no lone defect's route. Such forms, and the hops whose proposed paths do so, were set aside. ", "r²SCAN": -0.27, "PBEsol": -0.44, "RPBE": -0.18}], "agreement": {"margin": 0.05, "all methods": {"on_each_member's_sign": {"agree": 3, "disagree": 0}, "on_each_pair's_order": {"agree": 0, "disagree": 0, "too_close_to_tell": 3}}, "PBEsol against r²SCAN": {"on_each_member's_sign": {"agree": 3, "disagree": 0}, "on_each_pair's_order": {"agree": 2, "disagree": 0, "too_close_to_tell": 1}, "mean_difference": -0.183, "mean_absolute_difference_as_percent_of_the_mean_size": 72.4, "mean_absolute_difference_in_changes_between_members_as_percent_of_their_mean_size": 20.0}, "RPBE against r²SCAN": {"on_each_member's_sign": {"agree": 3, "disagree": 0}, "on_each_pair's_order": {"agree": 0, "disagree": 0, "too_close_to_tell": 3}, "mean_difference": 0.0833, "mean_absolute_difference_as_percent_of_the_mean_size": 38.2, "mean_absolute_difference_in_changes_between_members_as_percent_of_their_mean_size": 133.3}}}, {"quantity": "activation energy of that mover's dilute flux in the easiest direction less the perfect crystal's, in eV (with the segregation energy counted)", "methods_and_checks": ["r²SCAN forms and saddles in the DFT code, from a learned potential's search, with the other methods as single points on those structures, scaled to their own lattices. They're at 0 K, with one defect in a small periodic cell. Each activation energy counts from the lowest state in its own cell, so a boundary that binds the mover can have a higher one than the crystal and still carry more. H, B, C, N and O were made to travel only as interstitials. This sort missed its lab check, of activation energies in metals. Differences between guests in one metal were off by 0.41 eV, or 148% of their measured size. Differences between metals' self-diffusion were off by 0.50 eV, or 54% of their measured size. Most guests' measurements are of the triple product, which includes segregation, and were compared with the route's top over the guest in the perfect crystal. The median of three of our higher-energy boundaries stood for a polycrystal. Each was taken in its easiest direction, though a real polycrystal needs the harder ones too."], "members": [{"member": "Σ9 (221)[1-10] symmetric tilt boundary", "r²SCAN": -0.32, "PBEsol": -0.52, "RPBE": -0.16}, {"member": "Σ7 (321)[-111] symmetric tilt boundary", "r²SCAN": -0.27, "PBEsol": -0.49, "RPBE": -0.25}, {"member": "Σ5 (310)[001] symmetric tilt boundary", "note": "For Cu as an interstitial, or on a site beside an interstitial Au atom, at the boundary: in this narrow cell it can travel through its periodic image, by a closed row of displaced atoms or by leaving a part of itself behind, which is no lone defect's route. Such forms, and the hops whose proposed paths do so, were set aside. ", "r²SCAN": -0.5, "PBEsol": -0.7, "RPBE": -0.36}], "agreement": {"margin": 0.05, "all methods": {"on_each_member's_sign": {"agree": 3, "disagree": 0}, "on_each_pair's_order": {"agree": 2, "disagree": 0, "too_close_to_tell": 1}}, "PBEsol against r²SCAN": {"on_each_member's_sign": {"agree": 3, "disagree": 0}, "on_each_pair's_order": {"agree": 2, "disagree": 0, "too_close_to_tell": 1}, "mean_difference": -0.207, "mean_absolute_difference_as_percent_of_the_mean_size": 56.9, "mean_absolute_difference_in_changes_between_members_as_percent_of_their_mean_size": 8.7}, "RPBE against r²SCAN": {"on_each_member's_sign": {"agree": 3, "disagree": 0}, "on_each_pair's_order": {"agree": 2, "disagree": 0, "too_close_to_tell": 1}, "mean_difference": 0.107, "mean_absolute_difference_as_percent_of_the_mean_size": 29.4, "mean_absolute_difference_in_changes_between_members_as_percent_of_their_mean_size": 60.9}}}]}